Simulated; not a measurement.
{"formula": "Ra3SrSn2O6", "space_group": "P-3m1", "property": "Bader charges", "method": {"name": "r²SCAN, with Bader's analysis of the density", "program": "our DFT code", "known_error": "In our tests on over 100 crystals, our DFT code's and VASP's mean charges of an element differed by 0.01 e in the median, and by about 0.3 e at most, in perchlorates, where our DFT code's match a calculation with all the electrons."}, "notes": ["A Bader charge is not an oxidation state: in a salt it's usually smaller, and in an alloy it also counts how the atoms share the space.", "Our own script averages the atoms' charges, and gives any maximum of the density on a bond between two like atoms of a non-metal or metalloid to those atoms.", "The values leave out spin–orbit coupling.", "The remaining notes are on the crystal's structure and ground state.", "Nearly all the compounds of Ra from which the hull is built are copies of like elements' compounds, so a missing competing phase is likelier than usual.", "The gap in r²SCAN is typically 20 to 30% too narrow, by our tests."], "values": {"mean_charges_e": {"Ra": 1.57, "Sr": 1.57, "Sn": 1.14, "O": -1.43}, "mean_basin_volumes_Å3": {"Ra": 29.3, "Sr": 15.2, "Sn": 26.3, "O": 16.3}}, "structure": {"cell": {"a": 6.318, "c": 7.324}, "sites": [["Ra", "1a", 0, 0, 0], ["Ra", "2d", "1/3", "2/3", 0.3727], ["Sr", "1b", 0, 0, 0.5], ["Sn", "2d", "1/3", "2/3", 0.8498], ["O", "6i", 0.177, 0.823, 0.7003]], "relaxed_in": "r²SCAN", "starting_structure": "a guess, made by putting other elements into another crystal's structure, with its cell estimated from like compounds, by learned potentials and a fit to DFT's volumes"}, "ground_state": {"method": "r²SCAN", "program": "our DFT code", "energy_above_hull_meV_per_atom": 0, "magnetic_order": "none"}, "run_times": {"this_property": ["Our DFT code, r²SCAN single point with Bader charges (12 atoms, 144 k-points): 27 s on 4 vCPUs (Intel Xeon)."]}}